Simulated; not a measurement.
{"formula": "Ra2MgMoO6", "space_group": "Fm-3m", "property": "band gap", "method": {"name": "HSE06, without phonons or spin–orbit coupling, but for the values that name the coupling", "program": "dft", "known_error": "In our tests on 25 oxides of early transition metals to which it gave 2 to 4 eV, HSE06 missed the measured gap, mostly an edge of absorption, by 0.4 eV on average, and was usually too wide."}, "notes": ["The change that spin–orbit coupling makes to the gap is from HSE06 made self-consistent with it.", "The remaining notes are on the crystal's structure and ground state.", "Nearly all the compounds of Ra from which the hull is built are copies of like elements' compounds, so a missing competing phase is likelier than usual."], "values": {"band_gap_eV": 3.5, "gap_type": "indirect, but nearly direct", "valence_top_at": "Γ", "conduction_bottom_at": "X", "least_direct_gap_eV": 3.51, "least_direct_gap_at": "X", "band_gap_with_spin_orbit_eV": 3.39, "gap_type_with_spin_orbit": "indirect", "least_direct_gap_with_spin_orbit_eV": 3.52}, "structure": {"cell": {"a": 8.227}, "sites": [["Ra", "8c", 0.25, 0.25, 0.25], ["Mg", "4a", 0, 0, 0], ["Mo", "4b", 0.5, 0.5, 0.5], ["O", "24e", 0.2643, 0, 0]], "relaxed_in": "r²SCAN", "starting_structure": "a guess, made by putting other elements into another crystal's structure, with its cell estimated from like compounds, by learned potentials and a fit to DFT's volumes"}, "ground_state": {"method": "r²SCAN", "program": "dft", "energy_above_hull_meV_per_atom": 0, "band_gap_eV": 2.54, "band_gap_with_spin_orbit_eV": 2.49, "magnetic_order": "none"}, "run_times": {"this_property": ["HSE06 single point (10 atoms, 4×4×4 k-mesh): 8 s on 16 vCPUs (Intel Xeon).", "HSE06 single point with band energies (10 atoms, 3×3×3 k-mesh, bands at 2 k-points): 31 s on 16 vCPUs (Intel Xeon).", "HSE06+SOC single point with band energies (10 atoms, 3×3×3 k-mesh, bands at 2 k-points): 2.1 min on 32 vCPUs (Intel Xeon).", "Together these used 77 vCPU-minutes."]}}